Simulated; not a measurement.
{"title": "Diffusion of Br through CuAl₂, as an interstitial", "series": ["Br in intermetallic compounds, between the sites", "Light impurities in CuAl₂, between the sites"], "method": "Plane-wave PAW DFT in VASP 6.6.1, in a neutral periodic cell of the ideal crystal, of fixed size, with no spin–orbit coupling. The supercells have no spin, though PBEsol tested the guest's main structures for a moment. The learned potentials PET-MAD-S 1.6 and PET-OMat-S 1.0 proposed structures and shaped the optimiser's steps, and give none of the values. r²SCAN relaxed them with quicker settings: a coarse 2×2×2 k-mesh, a smearing of 0.2 eV, a cutoff of 400 eV, and softer PAW datasets, some with fewer semicore shells. Those also gave the guest's force constants, by central differences with the host held still. Its final energies are single points at 500 eV, with the recommended or harder datasets, on a 5×5×5 mesh in the coarse mesh's density (Harris's energy), extrapolated from a smearing of 0.1 eV to none. For those each structure was given any symmetry that it had within 0.1 Å, and stretched to those datasets' lattice, which was relaxed at 800 eV. r²SCAN+rVV10, PBEsol and RPBE gave single points at those structures on the coarse mesh, stretched to each one's own lattice (for r²SCAN+rVV10 only to first order, by the pressure), and take r²SCAN's correction for the mesh and its force constants. Each relaxed its own gases and elements.", "search": "Between them the potentials found 14 forms and tried 72 paths. r²SCAN's runs on those that could matter numbered 38 for single points, 4 for relaxations and 9 for searches for saddles. Each new saddle that converged was followed down to its ends. Twenty random cases were searched again, harder and from another seed but with the same potentials. They gave no path that was over 0.02 eV (1%) lower. The guest may push out a host atom that stays near, but the crystal has no other defect. In a real film, grain boundaries are often much faster than the lattice.", "definitions": "A migration barrier is the highest saddle of the lowest path found on which the guest can travel without end in those directions, over its lowest form. Directions are on the conventional cell's three axes. The diffusivity is a lone interstitial's, from harmonic transition-state theory for each hop found, summed over the crystal's network of them. It counts only the guest's own vibrations, and leaves out the host's, tunnelling, recrossing, expansion, melting and changes of phase. The theory fails where a barrier is under a few kT, and an error of 0.1 eV is 0.75 decades at 400 °C. The activation energy and D₀ are those of the tangent to ln D against 1/kT. The permeability is the interstitials' steady flux times a film's thickness, with 1 bar of each named gas on one side and no guest on the other. It assumes a dilute solution, surfaces in equilibrium with the gases, and that no compound of the guest forms, so under a reactive gas it's only a coefficient, to be scaled down to the guest's real activity. A relaxation volume is the defect's swelling of the crystal at a fixed shape: the rise in the cell's pressure times its volume, over the bulk modulus for an even scaling of the perfect crystal. A free crystal's can differ much where the crystal is anisotropic or its atoms shift under pressure, and a small one even in sign. The strain energy is roughly what the even swelling would release, and hasn't been taken off.", "known_errors": "We found no sound measurement for this sort of guest and host, so these values are unchecked. In tests, a still finer mesh moved barriers by up to 0.04 eV (3%) in eight cases, harder datasets at 600 eV by up to 0.01 eV (1%) in six, and a self-consistent density by as much in five. The fine mesh's own correction can be 0.2 eV (about 10%), so the path that the coarse one chose may not be quite the lowest. The cell's size wasn't tested. Relaxation volumes come from the coarse mesh, and were up to 12% off for five interstitials, and probably about 20% for copper's vacancy, though one doubtful test gave 50%. A hop that seemed to lie well under the highest had only one single point, which can miss its top.", "doubts": ["Some of these results are doubtful; see the notes after them."], "host": {"name": "CuAl₂", "structure": "the θ phase", "space_group": "I4/mcm (140)", "r²SCAN lattice constants, Å": [5.994, 5.994, 4.793], "r²SCAN bulk modulus, under a uniform stretch with no relaxation, GPa": 113, "supercell": "96 sites, about 12 Å or more from their images", "formation energy, eV per atom": {"r²SCAN": -0.16, "r²SCAN+rVV10": -0.15, "PBEsol": -0.17, "RPBE": -0.15}, "r²SCAN mean Bader charges, e": {"Cu": -2.06, "Al": 1.03}}, "traps": "In r²SCAN, the Al vacancy binds this guest by 2.02 eV. In r²SCAN, the Cu vacancy binds this guest by 1.18 eV. That vacancy isn't a plain one: with the guest a host atom takes another element's site. With vacancies in equilibrium, r²SCAN has at most about 10^-6 of the guests as interstitials at 400 °C. So a measured diffusivity would be that much lower, unless the guest moves faster with vacancies, which wasn't calculated. Such traps lower the effective diffusivity, but not the steady permeation by interstitials.", "values": {"migration barrier along [0 0 1], eV": {"static": {"r²SCAN": 1.31, "r²SCAN+rVV10": 1.29, "PBEsol": 0.96, "RPBE": 0.97}, "with zero-point energies": {"r²SCAN": 1.29, "r²SCAN+rVV10": 1.28, "PBEsol": 0.94, "RPBE": 0.96}}, "migration barrier in all three dimensions, eV": {"static": {"r²SCAN": 2.05, "r²SCAN+rVV10": 2.07, "PBEsol": 1.71, "RPBE": 1.59}, "with zero-point energies": {"r²SCAN": 2.04, "r²SCAN+rVV10": 2.05, "PBEsol": 1.7, "RPBE": 1.57}}, "agreement": "r²SCAN, r²SCAN+rVV10, PBEsol and RPBE put the lowest static barrier from 0.96 to 1.31 eV, a spread of 27% of r²SCAN's value.", "diffusivity in the fastest direction": {"direction, in r²SCAN at 400 °C": "along [0 0 1]", "log₁₀ D, with D in m²/s": {"100 °C": {"r²SCAN": -23.6, "r²SCAN+rVV10": -23.3, "PBEsol": -19.0, "RPBE": -19.2}, "400 °C": {"r²SCAN": -15.7, "r²SCAN+rVV10": -15.6, "PBEsol": -13.2, "RPBE": -13.3}, "800 °C": {"r²SCAN": -12.1, "r²SCAN+rVV10": -12.0, "PBEsol": -10.5, "RPBE": -10.5}}, "activation energy at 400 °C, eV": {"r²SCAN": 1.31, "r²SCAN+rVV10": 1.29, "PBEsol": 0.97, "RPBE": 0.98}, "log₁₀ D₀ at 400 °C, with D₀ in m²/s": {"r²SCAN": -5.9, "r²SCAN+rVV10": -5.9, "PBEsol": -5.9, "RPBE": -5.9}}, "diffusivity in the slowest direction": {"direction, in r²SCAN at 400 °C": "within the (0 0 1) plane", "log₁₀ D, with D in m²/s": {"100 °C": {"r²SCAN": -33.2, "r²SCAN+rVV10": -33.4, "PBEsol": -29.2, "RPBE": -26.9}, "400 °C": {"r²SCAN": -20.9, "r²SCAN+rVV10": -21.0, "PBEsol": -18.9, "RPBE": -17.5}, "800 °C": {"r²SCAN": -15.3, "r²SCAN+rVV10": -15.3, "PBEsol": -13.9, "RPBE": -13.1}}, "activation energy at 400 °C, eV": {"r²SCAN": 2.03, "r²SCAN+rVV10": 2.05, "PBEsol": 1.74, "RPBE": 1.56}, "log₁₀ D₀ at 400 °C, with D₀ in m²/s": {"r²SCAN": -5.7, "r²SCAN+rVV10": -5.7, "PBEsol": -5.8, "RPBE": -5.8}}, "log₁₀ of the permeability in the fastest direction, in atoms m⁻¹ s⁻¹": {"under Br₂": {"100 °C": {"r²SCAN": -34.7, "r²SCAN+rVV10": -32.8, "PBEsol": -27.0, "RPBE": -29.2}, "400 °C": {"r²SCAN": -11.3, "r²SCAN+rVV10": -10.2, "PBEsol": -7.0, "RPBE": -8.3}, "800 °C": {"r²SCAN": -0.4, "r²SCAN+rVV10": 0.3, "PBEsol": 2.3, "RPBE": 1.5}}, "under HBr and H₂": {"100 °C": {"r²SCAN": -42.3, "r²SCAN+rVV10": -40.4, "PBEsol": -34.6, "RPBE": -36.1}, "400 °C": {"r²SCAN": -15.7, "r²SCAN+rVV10": -14.6, "PBEsol": -11.4, "RPBE": -12.3}, "800 °C": {"r²SCAN": -3.3, "r²SCAN+rVV10": -2.6, "PBEsol": -0.6, "RPBE": -1.1}}}}, "the lowest form, in r²SCAN": {"form": "The guest lies 1.81 Å from the nearest site, which is one of Al. Sites with no atom of their own within 0.7 Å: Al (1.8 Å from the guest), Al (1.8 Å from the guest), Al (1.8 Å from the guest), Al (1.8 Å from the guest). An atom of Al (2.4 Å from the guest) lies off the sites, or shares one. An atom of Al (2.4 Å from the guest) lies off the sites, or shares one. An atom of Al (2.4 Å from the guest) lies off the sites, or shares one. An atom of Al (2.4 Å from the guest) lies off the sites, or shares one.", "guest's nearest atoms' distances, Å": {"Al": [2.44, 2.44, 2.44, 2.44], "Cu": [3.13, 3.13, 3.13, 3.13]}, "guest's Bader charge, e": -1.16, "guest's Bader volume, Å³": 23.3, "quanta of the guest's vibrations, meV": [19, 22, 22], "relaxation volume, Å³": 35.2, "strain energy of the fixed cell, eV": 0.32, "atoms around the guest (x y z from it, Å)": "Al 1.46 -1.46 1.29; Al -1.46 1.46 1.29; Al -1.46 -1.46 -1.29; Al 1.46 1.46 -1.29; Cu 3.13 0.00 0.00; Cu -3.13 0.00 0.00; Cu 0.00 3.13 0.00; Cu 0.00 -3.13 0.00; Al 2.15 2.15 1.30; Al -2.15 -2.15 1.30; Al 2.15 -2.15 -1.30; Al -2.15 2.15 -1.30"}, "the highest saddle for travel along [0 0 1], in r²SCAN": {"on a hop in which": "the guest moves 2.4 Å", "form": "The guest lies 1.42 Å from the nearest site, which is one of Al. Sites with no atom of their own within 0.7 Å: Al (1.4 Å from the guest), Al (1.4 Å from the guest). An atom of Al (2.4 Å from the guest) lies off the sites, or shares one. An atom of Al (2.4 Å from the guest) lies off the sites, or shares one.", "guest's nearest atoms' distances, Å": {"Al": [2.36, 2.36, 2.69, 2.75, 2.75]}, "guest's Bader charge, e": -1.16, "guest's Bader volume, Å³": 22.2, "quanta of the guest's vibrations across the path, meV": [13, 26], "relaxation volume, Å³": 34.1, "strain energy of the fixed cell, eV": 0.3, "atoms around the guest (x y z from it, Å)": "Al -1.29 -1.97 0.00; Al 1.97 1.29 0.00; Al -1.90 1.90 0.00; Al -0.67 0.67 2.59; Al -0.67 0.67 -2.59; Cu -2.79 -0.34 -1.22; Cu 0.34 2.79 -1.22; Cu -2.79 -0.34 1.22; Cu 0.34 2.79 1.22; Al 1.32 -1.32 2.49; Al 1.32 -1.32 -2.49; Al 2.36 -2.36 0.00"}, "the highest saddle for travel in all three dimensions, in r²SCAN": {"on a hop in which": "an atom of Al moves 1.3 Å and an atom of Al moves 1.23 Å", "form": "The guest is on a site of Al, 0.37 Å from its centre. Sites with no atom of their own within 0.7 Å: Al (2.9 Å from the guest), Al (3.5 Å from the guest). An atom of Al (2.4 Å from the guest) lies off the sites, or shares one. An atom of Al (3.6 Å from the guest) lies off the sites, or shares one. An atom of Al (4.3 Å from the guest) lies off the sites, or shares one.", "guest's nearest atoms' distances, Å": {"Al": [2.38, 2.94, 2.94, 2.99], "Cu": [2.45, 2.45, 2.9, 2.9]}, "guest's Bader charge, e": -0.84, "guest's Bader volume, Å³": 21.3, "quanta of the guest's vibrations, meV": [12, 15, 24], "relaxation volume, Å³": 40.0, "strain energy of the fixed cell, eV": 0.41, "atoms around the guest (x y z from it, Å)": "Al -0.07 2.38 0.00; Cu 1.02 -1.86 -1.23; Cu 1.02 -1.86 1.23; Cu -2.20 1.44 -1.22; Cu -2.20 1.44 1.22; Al -1.24 -0.80 2.55; Al -1.24 -0.80 -2.55; Al -1.17 -2.75 0.00; Al 1.97 0.32 2.48; Al 1.97 0.32 -2.48; Al -3.10 -0.71 0.00; Al 3.09 -0.80 0.00; Al 0.02 2.22 2.64; Al 0.02 2.22 -2.64"}, "path": {"about": "These hops can be repeated without end, with any steps between forms that differ by under 0.35 Å, which are taken to have no barrier and aren't listed. Energies here are r²SCAN's with the quicker settings, which can be 0.1 eV or more off, over form A, which is the lowest. A form with no energy wasn't fully relaxed in DFT, and its shape may be a learned potential's.", "forms": {"A": {"energy, eV": 0.0, "form": "The guest lies 1.81 Å from the nearest site, which is one of Al. Sites with no atom of their own within 0.7 Å: Al (1.8 Å from the guest), Al (1.8 Å from the guest), Al (1.8 Å from the guest), Al (1.8 Å from the guest). An atom of Al (2.4 Å from the guest) lies off the sites, or shares one. An atom of Al (2.4 Å from the guest) lies off the sites, or shares one. An atom of Al (2.4 Å from the guest) lies off the sites, or shares one. An atom of Al (2.4 Å from the guest) lies off the sites, or shares one.", "guest's nearest atoms' distances, Å": {"Al": [2.44, 2.44, 2.44, 2.44], "Cu": [3.13, 3.13, 3.13, 3.13]}}}, "hops": [{"from": "A", "to": "A", "in which": "the guest moves 2.4 Å", "top, eV": 1.25}]}, "notes_on_the_results": {"doubts": ["The fixed cell holds 0.32 eV of strain with the lowest interstitial, and in a larger one its energy would probably be lower by half of that or more.", "The fixed cell holds 0.30 eV of strain with the highest saddle, and in a larger one its energy would probably be lower by half of that or more.", "With the highest saddle of a further direction the whole cell distorts (its far half by 0.11 Å), so its energy may depend much on the cell's size.", "The fixed cell holds 0.41 eV of strain with the highest saddle of a further direction, and in a larger one its energy would probably be lower by half of that or more.", "At a limiting saddle it's mostly the host's atoms that move, so its prefactor assumes a quantum of 20 meV for them.", "The barrier of a further direction rests on a hop that DFT checked only by single points, as no descent from a saddle confirmed it. Without that hop the quicker settings give 2.05 eV, in place of 1.97."]}, "run_times": ["a perfect crystal, relaxed in r²SCAN in VASP, 4 runs (1 to 6 atoms): 50 to 1,471 s each on 32 vCPUs (AMD EPYC, Intel Xeon).", "a perfect crystal, relaxed in PBEsol in VASP, 3 runs (1 to 6 atoms): 27 to 657 s each on 32 vCPUs (AMD EPYC).", "a perfect crystal, relaxed in RPBE in VASP, 3 runs (1 to 6 atoms): 27 to 984 s each on 32 vCPUs (AMD EPYC, Intel Xeon).", "a perfect crystal, relaxed in r²SCAN+rVV10 in VASP, 3 runs (1 to 6 atoms): 52 to 1,586 s each on 32 vCPUs (AMD EPYC, Intel Xeon).", "a reference gas, relaxed in r²SCAN in VASP, with its vibrations, 3 runs (2 atoms): 171 to 225 s each on 16 vCPUs (AMD EPYC).", "a reference gas, relaxed in PBEsol in VASP, with its vibrations, 3 runs (2 atoms): 78 to 195 s each on 16 vCPUs (AMD EPYC).", "a reference gas, relaxed in RPBE in VASP, with its vibrations, 3 runs (2 atoms): 80 to 177 s each on 16 vCPUs (AMD EPYC).", "a reference gas, relaxed in r²SCAN+rVV10 in VASP, with its vibrations, 3 runs (2 atoms): 389 to 766 s each on 16 vCPUs (AMD EPYC).", "single points in r²SCAN and r²SCAN+rVV10 in VASP, with Bader charges by critic2, and r²SCAN's levels on the fine mesh, 8 runs (96 to 97 atoms): 1,627 to 4,291 s each on 32 vCPUs (AMD EPYC, Intel Xeon).", "a PBEsol single point in VASP, on the coarse mesh, 8 runs (96 to 97 atoms): 329 to 604 s each on 16 vCPUs (AMD EPYC, Intel Xeon).", "a RPBE single point in VASP, on the coarse mesh, 8 runs (96 to 97 atoms): 460 to 1,040 s each on 16 vCPUs (AMD EPYC, Intel Xeon).", "a search for forms and paths with the learned potential PET-MAD-S 1.6, which only proposes structures (97 atoms): 752 s on 8 vCPUs (AMD EPYC).", "a search for forms and paths with the learned potential PET-OMat-S 1.0, which only proposes structures (97 atoms): 511 s on 8 vCPUs (AMD EPYC).", "the choice of the next runs, with any further paths from the learned potential PET-MAD-S 1.6, 13 runs: 2 to 226 s each on 4 vCPUs (AMD EPYC, Intel Xeon).", "a r²SCAN single point in VASP, to screen a proposed structure, 38 runs (97 atoms): 283 to 880 s each on 16 vCPUs (AMD EPYC, Intel Xeon).", "a r²SCAN relaxation in VASP, with the guest's force constants, 4 runs (97 atoms): 1,107 to 2,105 s each on 32 vCPUs (AMD EPYC).", "a r²SCAN search for a saddle in VASP, with the guest's force constants and a descent to its ends, 8 runs (97 atoms): 2,221 to 7,431 s each on 32 vCPUs (AMD EPYC, Intel Xeon).", "a r²SCAN search for a saddle in VASP, from an elastic band, with the guest's force constants and a descent to its ends (97 atoms): 2,836 s on 32 vCPUs (AMD EPYC).", "PBEsol single points in VASP, with and without spin, 2 runs (97 atoms): 948 to 1,709 s each on 16 vCPUs (AMD EPYC)."]}